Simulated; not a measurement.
{"formula": "Zr4NbNi5Sn5", "space_group": "R3m", "property": "plasma frequency and Fermi velocity", "method": {"name": "r²SCAN", "program": "The DFT code and BoltzTraP2 26.3.1", "known_error": "In our tests on 28 metals, its plasma frequencies missed the measured ones by 13% in the median and were mostly too high, most of all in the magnets Fe and FeSn, at 1.7 and 2.6 times the measured."}, "notes": ["BoltzTraP2 interpolated the bands from 228 irreducible k-points. The sums over the Fermi surface are at 300 K, without spin–orbit coupling. The plasma frequency is Drude's, unscreened. All electrons are taken to have one mean free path λ, which isn't calculated. Correlations that make electrons heavier are left out."], "structure": {"cell": {"a": 4.3, "c": 52.716}, "sites": [["Zr", "3a", 0, 0, 0], ["Zr", "3a", 0, 0, 0.1993], ["Zr", "3a", 0, 0, 0.4002], ["Zr", "3a", 0, 0, 0.5995], ["Nb", "3a", 0, 0, 0.7993], ["Ni", "3a", 0, 0, 0.1485], ["Ni", "3a", 0, 0, 0.3503], ["Ni", "3a", 0, 0, 0.5489], ["Ni", "3a", 0, 0, 0.7512], ["Ni", "3a", 0, 0, 0.9497], ["Sn", "3a", 0, 0, 0.1003], ["Sn", "3a", 0, 0, 0.2999], ["Sn", "3a", 0, 0, 0.4985], ["Sn", "3a", 0, 0, 0.7004], ["Sn", "3a", 0, 0, 0.8994]], "relaxed_in": "r²SCAN", "starting_structure": "a guess, made by putting other elements into another crystal's structure, and relaxing or resizing it with learned potentials"}, "values": {"plasma_frequency_eV": 1.68, "rms_fermi_velocity_1e5_m_per_s": 2.71, "resistivity_times_mean_free_path_1e-16_ohm_m2": 47.5, "lowest_plasma_frequency_eV": 0.97, "highest_plasma_frequency_eV": 1.95, "resistivity_times_mean_free_path_along_best_axis_1e-16_ohm_m2": 35.8, "resistivity_times_mean_free_path_along_worst_axis_1e-16_ohm_m2": 137}, "ground_state": {"method": "r²SCAN", "program": "dft", "energy_above_hull_meV_per_atom": 13, "magnetic_order": "none"}, "notes_on_the_results": {"notes": ["The plasma frequency is 1.95 eV in the ab plane and 0.97 along c, with a root mean square of 1.68. On their own k-mesh, these sums have 0.28 states per eV and atom at the Fermi level.", "The resistivity times λ is 35.8 × 10⁻¹⁶ Ω m² in the ab plane and 137 along c, with a harmonic mean of 47.5.", "The remaining notes are on the crystal's structure and ground state.", "The ground state's Fermi level lies about 0.4 eV above a gap of about 0.5 eV, with 1 electron between them for every 15 atoms."]}, "run_times": {"this_property": ["r²SCAN single point with band energies, 5 runs (15 atoms, 196 k-points): from 14 s (bands at 33 k-points) to 58 s (bands at 320 k-points) on 16 vCPUs (AMD EPYC), summing to 2.7 min.", "BoltzTraP2, band interpolation and Boltzmann transport, 3 runs (15 atoms, 4 bands): from 2 s (72 irreducible k-points) to 3 s (228 irreducible k-points) on 4 vCPUs (AMD EPYC), summing to 8 s.", "Together these used 44 vCPU-minutes."]}}